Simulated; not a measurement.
{"material": "Fm-3m PbSe(100) on P4/nbm BaAl₂Te₄(100)", "family": "junctions of semiconductors and insulators", "design": {"substrate": "BaAl2Te4", "film": "PbSe", "fit": 1}, "method": "One abrupt interface between two stoichiometric slabs in vacuum, at 0 K, with the film strained to the substrate. Indices are on the axes of each space group's standard setting. Each crystal was relaxed beforehand in r²SCAN+rVV10 in VASP. The learned potential PET-MAD ranked its faces and endings, and with D3 chose the arrangement, and but for magnetic metals and some other magnets set the film's thinning and inner displacements and each slab's far face, which DFT holds as they are. r²SCAN+rVV10 in our DFT code (PAW, 480 eV, dipole correction) relaxed up to 6 Å on each side of the interface, and the same atoms of each slab alone, for up to three pairs of endings. The values are those of the pair with the highest work of separation less the cost of its two cuts, which is the potential's less what the bare slabs gain in DFT. Band edges are those of the unstrained bulk crystals in HSE06, plus any spin–orbit shift, lined up by the atoms' potentials in each slab's middle, and followed to the interface along any field there. The spin–orbit shifts of PbSe are HSE06's own, on that build. They're how far the whole zone's edges move, against the mean potential, when the coupling is turned on. The spin–orbit shifts of BaAl₂Te₄ are from r²SCAN in VASP.", "check_against_measurements": {"summary": "The valence offsets were compared with published measurements on 103 pairs, whatever face was measured, and the conduction offsets on 40, many of them derived from measured gaps. They were 0.91 and 0.93 eV off (root mean square). Half of the valence offsets were within 0.38 eV, but 19 missed by over 1 eV, and the worst by 3.9 eV. Sorted afterwards, those with a face that is said to be made neutral by a partly filled plane, or with a warning of a field, did no better than predicting no change, and those with a gap of over 6 eV were about 1.2 eV off. The work and the dipole are unchecked. About a fifth of the library was added after this comparison: most of its magnets, ordered alloys and semimetals, every crystal of over 24 atoms, and those with Pr, Nd or a noble gas.", "properties": {"valence offset": {"bar": "missed, with a mean error in a change of 0.92 eV, against a bar of 0.35 and 1.76 for predicting no change", "least_change_taken_as_resolved": "0.95 eV"}, "conduction offset": {"bar": "missed, with a mean error in a change of 0.70 eV, against a bar of 0.35 and 1.42 for predicting no change", "least_change_taken_as_resolved": "0.95 eV"}}}, "known_limit": "Our DFT code often warns that a k-mesh, which is shifted off Γ, lacks the crystal's symmetry. For 107 bulk crystals with that warning, the HSE06 gaps were within 0.1 eV of VASP's. Its effect on the slabs is untested.", "warnings": ["Nothing tests how far the two crystals would react in time, or whether this interface could be grown. Other faces, endings or oxygen contents can give very different values."], "caution": "Some of these results are doubtful; see the notes after them.", "substrate": {"formula": "BaAl2Te4", "space_group": "P4/nbm", "lattice_lengths_A": [8.543, 8.543, 6.718], "face": "(100)", "cells_in_the_ending": 1, "outer_planes_before_relaxing": "Te₂, BaAl₂ at 1.4 Å, Te₂ at 2.9 Å", "on_the_relaxed_bare_face": "each element's outermost atom lies at a depth of 0.0 Å for Te, 1.4 Å for Al and 1.6 Å for Ba", "hse06_gap_eV": 2.01, "r2scan_rvv10_gap_without_spin_orbit_coupling_eV": 1.94, "spin_orbit_coupling_included": true, "bare_ionisation_energy_eV": 5.72, "bare_electron_affinity_eV": 3.7}, "film": {"formula": "PbSe", "space_group": "Fm-3m", "lattice_lengths_A": [6.145, 6.145, 6.145], "face": "(100)", "cells_in_the_ending": 1, "outer_planes_before_relaxing": "PbSe, PbSe at 3.1 Å", "on_the_relaxed_bare_face": "each element's outermost atom lies at a depth of 0.0 Å for Se and 0.0 Å for Pb", "note": "The lattice lengths are the unstrained crystal's, and the bare levels the strained film's.", "hse06_gap_eV": 0.15, "r2scan_rvv10_gap_without_spin_orbit_coupling_eV": 0.57, "spin_orbit_coupling_included": true, "bare_ionisation_energy_eV": 4.49, "bare_electron_affinity_eV": 4.33}, "fit": "6 cells of PbSe(100) on 2 of BaAl₂Te₄(100), with [011] along [010], in 114.8 Å² and 166 atoms; the film is strained by +3.1% and −1.7% in the plane and +0.0% along its normal", "values": {"valence_offset_eV": 1.19, "conduction_offset_eV": -0.67, "work_of_separation_J_per_m2": 0.24, "shortest_distance_across_A": 3.41, "interface_dipole_eV": -0.04, "alignment": "straddling (type I), with the lower conduction edge in PbSe and the higher valence edge in PbSe"}, "standard_errors": {}, "definitions": {"valence_offset_eV": "The film's valence edge less the substrate's.", "conduction_offset_eV": "The film's conduction edge less the substrate's.", "work_of_separation_J_per_m2": "The energy to part the interface into two relaxed slabs, with the film still strained.", "shortest_distance_across_A": "The shortest distance between an atom of the substrate and one of the film.", "interface_dipole_eV": "How far joining raises the film's levels against the substrate's, from where a common vacuum level puts them."}, "search": ["the learned potential PET-MAD, with D3's dispersion, relaxed 32 placings, and has a work of separation of 0.26 J/m² for this one", "BaAl₂Te₄ ends, before relaxing and in one cell of its face, in Te₂, BaAl₂ at 1.4 Å, Te₂ at 2.9 Å", "PbSe ends, before relaxing and in one cell of its face, in PbSe, PbSe at 3.1 Å"], "other_endings": [], "bonding": "shortest distance across 3.41 Å (Pb–Te, the film's atom first); contacts within 1.17 times their covalent radii and 0.7 Å of both atoms' shortest: none", "structure": {"cell_A": [[0.0, 8.543, 0.0], [-13.435, 0.0, 0.0], [0.0, 0.0, 60.48]], "symbols": "Te Te Ba Al Al Te Te Te Te Ba Al Al Te Te Te Te Ba Al Al Te Te Te Te Ba Al Al Te Te Te Te Ba Al Al Te Te Te Te Ba Al Al Te Te Te Te Ba Al Al Te Te Te Te Ba Al Al Te Te Te Te Ba Al Al Te Te Te Te Ba Al Al Te Te Pb Se Pb Se Pb Se Pb Se Pb Se Pb Se Pb Se Pb Se Pb Se Pb Se Pb Se Pb Se Pb Se Pb Se Pb Se Pb Se Pb Se Pb Se Pb Se Pb Se Pb Se Pb Se Pb Se Pb Se Pb Se Pb Se Pb Se Pb Se Pb Se Pb Se Pb Se Pb Se Pb Se Pb Se Pb Se Pb Se Pb Se Pb Se Pb Se Pb Se Pb Se Pb Se Pb Se Pb Se Pb Se Pb Se Pb Se Pb Se", "substrate_atoms": 70, "positions_from_the_learned_potential_A": [[-1.68, 5.76, 7.94], [-5.04, 2.79, 7.94], [-6.72, 8.54, 9.55], [-6.72, 4.27, 9.3], [-3.36, 4.28, 9.32], [-5.04, 5.7, 10.78], [-1.68, 2.84, 10.78], [-1.69, 7.1, 12.25], [-5.02, 1.44, 12.25], [-6.72, 4.27, 13.67], [-6.72, 0.0, 13.67], [-3.36, 0.0, 13.67], [-5.03, 7.11, 15.11], [-1.69, 1.44, 15.11], [-1.69, 5.71, 16.51], [-5.03, 2.84, 16.51], [-6.72, 0.0, 17.94], [-6.72, 4.27, 17.94], [-3.36, 4.27, 17.94], [-5.03, 5.71, 19.38], [-1.69, 2.84, 19.38], [-1.69, 7.11, 20.78], [-5.03, 1.44, 20.78], [-6.72, 4.27, 22.21], [-6.72, 0.0, 22.21], [-3.36, 0.0, 22.21], [-5.04, 7.12, 23.68], [-1.69, 1.44, 23.65], [-1.69, 5.71, 25.06], [-5.06, 2.82, 25.14], [-6.71, 0.0, 26.48], [-6.72, 4.27, 26.6], [-3.32, 4.25, 26.49], [-4.97, 5.77, 27.87], [-1.65, 2.72, 27.85], [-8.39, 5.76, 7.94], [-11.76, 2.79, 7.94], [-0.0, 8.54, 9.55], [-0.0, 4.27, 9.3], [-10.08, 4.28, 9.32], [-11.75, 5.7, 10.78], [-8.4, 2.84, 10.78], [-8.41, 7.1, 12.25], [-11.74, 1.44, 12.25], [0.0, 4.27, 13.67], [0.0, 0.0, 13.67], [-10.08, 0.0, 13.67], [-11.75, 7.11, 15.11], [-8.41, 1.44, 15.11], [-8.41, 5.71, 16.51], [-11.75, 2.84, 16.51], [0.0, 0.0, 17.94], [0.0, 4.27, 17.94], [-10.08, 4.27, 17.94], [-11.75, 5.71, 19.38], [-8.41, 2.84, 19.38], [-8.41, 7.11, 20.78], [-11.75, 1.44, 20.78], [0.0, 4.27, 22.21], [0.0, 0.0, 22.21], [-10.08, 0.0, 22.21], [-11.75, 7.1, 23.65], [-8.4, 1.42, 23.67], [-8.38, 5.74, 25.14], [-11.75, 2.85, 25.07], [-13.43, 0.0, 26.34], [-0.01, 4.28, 26.51], [-10.12, 4.32, 26.5], [-11.8, 5.83, 27.85], [-8.48, 2.78, 27.87], [-2.22, 4.49, 52.51], [-4.45, 2.35, 52.54], [-4.45, 2.35, 49.66], [-2.21, 4.49, 49.64], [-2.21, 4.49, 46.44], [-4.45, 2.36, 46.44], [-4.45, 2.36, 43.37], [-2.21, 4.49, 43.37], [-2.21, 4.49, 40.3], [-4.45, 2.36, 40.3], [-4.45, 2.36, 37.22], [-2.21, 4.49, 37.22], [-2.2, 4.5, 34.04], [-4.42, 2.33, 33.98], [-4.52, 2.38, 31.09], [-2.16, 4.53, 31.19], [-11.17, 4.49, 52.51], [-13.41, 2.35, 52.54], [-13.4, 2.35, 49.66], [-11.17, 4.49, 49.64], [-11.16, 4.49, 46.44], [-13.4, 2.36, 46.44], [-13.4, 2.36, 43.37], [-11.16, 4.49, 43.37], [-11.16, 4.49, 40.3], [-13.4, 2.36, 40.3], [-13.4, 2.36, 37.22], [-11.16, 4.49, 37.22], [-11.14, 4.45, 34.06], [-13.39, 2.34, 34.04], [-0.12, 2.38, 31.11], [-11.09, 4.43, 31.22], [-6.69, 4.49, 52.51], [-8.93, 2.35, 52.54], [-8.93, 2.35, 49.66], [-6.69, 4.49, 49.64], [-6.69, 4.49, 46.44], [-8.92, 2.36, 46.44], [-8.92, 2.36, 43.37], [-6.69, 4.49, 43.37], [-6.69, 4.49, 40.3], [-8.92, 2.36, 40.3], [-8.92, 2.36, 37.22], [-6.69, 4.49, 37.22], [-6.68, 4.47, 34.06], [-8.89, 2.32, 34.14], [-8.96, 2.36, 31.17], [-6.64, 4.46, 31.2], [-2.22, 0.22, 52.51], [-4.45, 6.62, 52.54], [-4.45, 6.63, 49.66], [-2.21, 0.22, 49.64], [-2.21, 0.22, 46.44], [-4.45, 6.63, 46.44], [-4.45, 6.63, 43.37], [-2.21, 0.22, 43.37], [-2.21, 0.22, 40.3], [-4.45, 6.63, 40.3], [-4.45, 6.63, 37.22], [-2.21, 0.22, 37.22], [-2.19, 0.2, 33.99], [-4.44, 6.62, 34.11], [-4.53, 6.58, 31.15], [-2.12, 0.17, 31.08], [-11.17, 0.22, 52.51], [-13.41, 6.62, 52.54], [-13.4, 6.63, 49.66], [-11.17, 0.22, 49.64], [-11.16, 0.22, 46.44], [-13.4, 6.63, 46.44], [-13.4, 6.63, 43.37], [-11.16, 0.22, 43.37], [-11.16, 0.22, 40.3], [-13.4, 6.63, 40.3], [-13.4, 6.63, 37.22], [-11.16, 0.22, 37.22], [-11.16, 0.22, 33.99], [-13.37, 6.61, 34.06], [-13.43, 6.61, 31.16], [-11.12, 0.22, 31.06], [-6.69, 0.22, 52.51], [-8.93, 6.62, 52.54], [-8.93, 6.63, 49.66], [-6.69, 0.22, 49.64], [-6.69, 0.22, 46.44], [-8.92, 6.63, 46.44], [-8.92, 6.63, 43.37], [-6.69, 0.22, 43.37], [-6.69, 0.22, 40.3], [-8.92, 6.63, 40.3], [-8.92, 6.63, 37.22], [-6.69, 0.22, 37.22], [-6.67, 0.2, 33.96], [-8.9, 6.62, 34.0], [-9.08, 6.6, 31.12], [-6.61, 0.21, 30.95]], "relaxed_positions_A": [[-1.68, 5.76, 7.94], [-5.04, 2.79, 7.94], [-6.72, 8.54, 9.55], [-6.72, 4.27, 9.3], [-3.36, 4.28, 9.32], [-5.04, 5.7, 10.78], [-1.68, 2.84, 10.78], [-1.69, 7.1, 12.25], [-5.02, 1.44, 12.25], [-6.72, 4.27, 13.67], [-6.72, 0.0, 13.67], [-3.36, 0.0, 13.67], [-5.03, 7.11, 15.11], [-1.69, 1.44, 15.11], [-1.69, 5.71, 16.51], [-5.03, 2.84, 16.51], [-6.72, 0.0, 17.94], [-6.72, 4.27, 17.94], [-3.36, 4.27, 17.94], [-5.03, 5.71, 19.38], [-1.69, 2.84, 19.38], [-1.69, 7.11, 20.78], [-5.03, 1.44, 20.78], [-6.72, 4.27, 22.21], [-6.72, 0.0, 22.21], [-3.36, 0.0, 22.21], [-5.03, 7.13, 23.66], [-1.69, 1.45, 23.63], [-1.69, 5.72, 25.03], [-5.07, 2.8, 25.11], [-6.71, 0.01, 26.59], [-6.72, 4.28, 26.56], [-3.33, 4.25, 26.46], [-4.96, 5.74, 27.87], [-1.66, 2.75, 27.83], [-8.39, 5.76, 7.94], [-11.76, 2.79, 7.94], [-0.0, 8.54, 9.55], [-0.0, 4.27, 9.3], [-10.08, 4.28, 9.32], [-11.75, 5.7, 10.78], [-8.4, 2.84, 10.78], [-8.41, 7.1, 12.25], [-11.74, 1.44, 12.25], [0.0, 4.27, 13.67], [0.0, 0.0, 13.67], [-10.08, 0.0, 13.67], [-11.75, 7.11, 15.11], [-8.41, 1.44, 15.11], [-8.41, 5.71, 16.51], [-11.75, 2.84, 16.51], [0.0, 0.0, 17.94], [0.0, 4.27, 17.94], [-10.08, 4.27, 17.94], [-11.75, 5.71, 19.38], [-8.41, 2.84, 19.38], [-8.41, 7.11, 20.78], [-11.75, 1.44, 20.78], [0.0, 4.27, 22.21], [0.0, 0.0, 22.21], [-10.08, 0.0, 22.21], [-11.74, 7.1, 23.63], [-8.4, 1.42, 23.66], [-8.37, 5.76, 25.11], [-11.75, 2.84, 25.04], [-13.43, 0.01, 26.4], [-0.01, 4.28, 26.48], [-10.11, 4.32, 26.47], [-11.8, 5.8, 27.84], [-8.47, 2.82, 27.86], [-2.19, 4.47, 52.48], [-4.42, 2.33, 52.52], [-4.42, 2.33, 49.63], [-2.18, 4.46, 49.61], [-2.18, 4.47, 46.42], [-4.42, 2.33, 46.42], [-4.42, 2.33, 43.34], [-2.18, 4.47, 43.34], [-2.18, 4.47, 40.27], [-4.42, 2.33, 40.27], [-4.42, 2.33, 37.2], [-2.18, 4.47, 37.2], [-2.21, 4.49, 34.06], [-4.41, 2.32, 33.97], [-4.53, 2.38, 31.1], [-2.17, 4.52, 31.18], [-11.14, 4.47, 52.48], [-13.38, 2.33, 52.52], [-13.38, 2.33, 49.63], [-11.14, 4.46, 49.61], [-11.14, 4.47, 46.42], [-13.37, 2.33, 46.42], [-13.37, 2.33, 43.34], [-11.14, 4.47, 43.34], [-11.14, 4.47, 40.27], [-13.37, 2.33, 40.27], [-13.37, 2.33, 37.2], [-11.14, 4.47, 37.2], [-11.15, 4.45, 34.08], [-13.39, 2.34, 34.03], [-0.09, 2.37, 31.13], [-11.08, 4.42, 31.21], [-6.67, 4.47, 52.48], [-8.9, 2.33, 52.52], [-8.9, 2.33, 49.63], [-6.66, 4.46, 49.61], [-6.66, 4.47, 46.42], [-8.9, 2.33, 46.42], [-8.9, 2.33, 43.34], [-6.66, 4.47, 43.34], [-6.66, 4.47, 40.27], [-8.9, 2.33, 40.27], [-8.9, 2.33, 37.2], [-6.66, 4.47, 37.2], [-6.68, 4.47, 34.06], [-8.87, 2.32, 34.12], [-8.98, 2.34, 31.21], [-6.64, 4.46, 31.18], [-2.19, 0.2, 52.48], [-4.42, 6.6, 52.52], [-4.42, 6.6, 49.63], [-2.18, 0.19, 49.61], [-2.18, 0.2, 46.42], [-4.42, 6.61, 46.42], [-4.42, 6.61, 43.34], [-2.18, 0.2, 43.34], [-2.18, 0.2, 40.27], [-4.42, 6.61, 40.27], [-4.42, 6.61, 37.2], [-2.18, 0.2, 37.2], [-2.2, 0.2, 34.01], [-4.43, 6.62, 34.1], [-4.52, 6.6, 31.18], [-2.12, 0.17, 31.04], [-11.14, 0.2, 52.48], [-13.38, 6.6, 52.52], [-13.38, 6.6, 49.63], [-11.14, 0.19, 49.61], [-11.14, 0.2, 46.42], [-13.37, 6.61, 46.42], [-13.37, 6.61, 43.34], [-11.14, 0.2, 43.34], [-11.14, 0.2, 40.27], [-13.37, 6.61, 40.27], [-13.37, 6.61, 37.2], [-11.14, 0.2, 37.2], [-11.17, 0.22, 34.01], [-13.35, 6.61, 34.05], [-13.45, 6.6, 31.17], [-11.13, 0.2, 31.03], [-6.67, 0.2, 52.48], [-8.9, 6.6, 52.52], [-8.9, 6.6, 49.63], [-6.66, 0.19, 49.61], [-6.66, 0.2, 46.42], [-8.9, 6.61, 46.42], [-8.9, 6.61, 43.34], [-6.66, 0.2, 43.34], [-6.66, 0.2, 40.27], [-8.9, 6.61, 40.27], [-8.9, 6.61, 37.2], [-6.66, 0.2, 37.2], [-6.68, 0.2, 33.99], [-8.89, 6.63, 33.99], [-9.06, 6.58, 31.13], [-6.61, 0.2, 30.87]], "largest_force_eV_per_A": 0.075}, "notes_on_the_results": {"warnings": ["Spin–orbit coupling may close or invert PbSe's gap, so its edges may be out by a few tenths of an eV.", "The comparison with measurements had no search of the whole zone, and took every spin–orbit shift from r²SCAN, so it doesn't test how the edges of PbSe are found here."]}, "run_times": ["structure search with the learned potential PET-MAD and D3 (166 atoms): 266 s on 16 vCPUs (AMD EPYC).", "r²SCAN+rVV10 potentials and edges of a bulk crystal in our DFT code, 2 runs (2 to 14 atoms): 4 to 7 s each on 16 vCPUs (AMD EPYC).", "HSE06 band edges of a bulk crystal in our DFT code, 2 runs (2 to 14 atoms): 6 to 13 s each on 16 vCPUs (AMD EPYC, Intel Xeon).", "r²SCAN+rVV10 relaxation of a slab in our DFT code, 3 runs (70 to 166 atoms): 87 to 469 s each on 16 vCPUs (Intel Xeon).", "r²SCAN+rVV10 single point of a slab in our DFT code, 3 runs (70 to 166 atoms): 94 to 451 s each on 16 vCPUs (Intel Xeon).", "HSE06 band edges of BaAl₂Te₄, at listed points and over the zone, in our DFT code (14 atoms): 21 s on 16 vCPUs (AMD EPYC).", "HSE06 band edges of PbSe, at listed points and over the zone, in our DFT code (2 atoms): 9 s on 16 vCPUs (Intel Xeon).", "HSE06 band edges of PbSe over the zone, without and with spin–orbit coupling, each started from r²SCAN, in our DFT code (2 atoms): 41 s on 16 vCPUs (Intel Xeon)."]}